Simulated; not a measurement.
{"material": "P-3m1 MgI₂(0001) on I4₁/amd YVO₄(100)", "family": "junctions of semiconductors and insulators", "design": {"substrate": "YVO4", "film": "MgI2", "fit": 1}, "method": "One abrupt interface between two stoichiometric slabs in vacuum, at 0 K, with the film strained to the substrate. Indices are on the axes of each space group's standard setting. Each crystal was relaxed beforehand in r²SCAN+rVV10 in VASP. The learned potential PET-MAD ranked its faces and endings, and with D3 chose the arrangement, and but for magnetic metals and some other magnets set the film's thinning and inner displacements and each slab's far face, which DFT holds as they are. r²SCAN+rVV10 in our DFT code (PAW, 480 eV, dipole correction) relaxed up to 6 Å on each side of the interface, and the same atoms of each slab alone, for up to three pairs of endings. The values are those of the pair with the highest work of separation less the cost of its two cuts, which is the potential's less what the bare slabs gain in DFT. Band edges are those of the unstrained bulk crystals in HSE06, plus any spin–orbit shift from r²SCAN in VASP, lined up by the atoms' potentials in each slab's middle, and followed to the interface along any field there.", "check_against_measurements": {"summary": "The valence offsets were compared with published measurements on 103 pairs, whatever face was measured, and the conduction offsets on 40, many of them derived from measured gaps. They were 0.91 and 0.93 eV off (root mean square). Half of the valence offsets were within 0.38 eV, but 19 missed by over 1 eV, and the worst by 3.9 eV. Sorted afterwards, those with a face that is said to be made neutral by a partly filled plane, or with a warning of a field, did no better than predicting no change, and those with a gap of over 6 eV were about 1.2 eV off. The work and the dipole are unchecked. About a fifth of the library was added after this comparison: most of its magnets, ordered alloys and semimetals, every crystal of over 24 atoms, and those with Pr, Nd or a noble gas.", "properties": {"valence offset": {"bar": "missed, with a mean error in a change of 0.92 eV, against a bar of 0.35 and 1.76 for predicting no change", "least_change_taken_as_resolved": "0.95 eV"}, "conduction offset": {"bar": "missed, with a mean error in a change of 0.70 eV, against a bar of 0.35 and 1.42 for predicting no change", "least_change_taken_as_resolved": "0.95 eV"}}}, "known_limit": "Our DFT code often warns that a k-mesh, which is shifted off Γ, lacks the crystal's symmetry. For 107 bulk crystals with that warning, the HSE06 gaps were within 0.1 eV of VASP's. Its effect on the slabs is untested.", "warnings": ["Nothing tests how far the two crystals would react in time, or whether this interface could be grown. Other faces, endings or oxygen contents can give very different values."], "substrate": {"formula": "YVO4", "space_group": "I4_1/amd", "lattice_lengths_A": [7.104, 7.104, 6.284], "face": "(100)", "cells_in_the_ending": 1, "outer_planes_before_relaxing": "O₂, Y₂V₂O₄ at 1.3 Å, O₂ at 2.6 Å", "on_the_relaxed_bare_face": "each element's outermost atom lies at a depth of 0.0 Å for O, 1.2 Å for V and 1.3 Å for Y", "hse06_gap_eV": 4.45, "r2scan_rvv10_gap_without_spin_orbit_coupling_eV": 3.3, "spin_orbit_coupling_included": true, "bare_ionisation_energy_eV": 8.65, "bare_electron_affinity_eV": 4.19}, "film": {"formula": "MgI2", "space_group": "P-3m1", "lattice_lengths_A": [4.155, 4.155, 6.869], "face": "(0001)", "cells_in_the_ending": 1, "outer_planes_before_relaxing": "I, Mg at 1.7 Å", "on_the_relaxed_bare_face": "each element's outermost atom lies at a depth of 0.0 Å for I and 1.7 Å for Mg", "note": "The lattice lengths are the unstrained crystal's, and the bare levels the strained film's.", "hse06_gap_eV": 4.14, "r2scan_rvv10_gap_without_spin_orbit_coupling_eV": 4.08, "spin_orbit_coupling_included": true, "bare_ionisation_energy_eV": 6.64, "bare_electron_affinity_eV": 2.5}, "fit": "6 cells of MgI₂(0001) on 2 of YVO₄(100), with [1-100] along [010], in 89.3 Å² and 198 atoms; the film is strained by +0.8% and −1.3% in the plane and +0.4% along its normal", "values": {"valence_offset_eV": 1.95, "conduction_offset_eV": 1.63, "work_of_separation_J_per_m2": 0.24, "shortest_distance_across_A": 3.28, "interface_dipole_eV": -0.06, "alignment": "staggered (type II), with the lower conduction edge in YVO₄ and the higher valence edge in MgI₂"}, "standard_errors": {}, "definitions": {"valence_offset_eV": "The film's valence edge less the substrate's.", "conduction_offset_eV": "The film's conduction edge less the substrate's.", "work_of_separation_J_per_m2": "The energy to part the interface into two relaxed slabs, with the film still strained.", "shortest_distance_across_A": "The shortest distance between an atom of the substrate and one of the film.", "interface_dipole_eV": "How far joining raises the film's levels against the substrate's, from where a common vacuum level puts them."}, "search": ["the learned potential PET-MAD, with D3's dispersion, relaxed 32 placings, and has a work of separation of 0.25 J/m² for this one", "YVO₄ ends, before relaxing and in one cell of its face, in O₂, Y₂V₂O₄ at 1.3 Å, O₂ at 2.6 Å", "MgI₂ ends, before relaxing and in one cell of its face, in I, Mg at 1.7 Å"], "other_endings": [], "bonding": "shortest distance across 3.28 Å (I–O, the film's atom first); contacts within 1.17 times their covalent radii and 0.7 Å of both atoms' shortest: none", "structure": {"cell_A": [[0.0, 7.104, 0.0], [-12.567, 0.0, 0.0], [0.0, 0.0, 53.76]], "symbols": "O O Y Y V V O O O O O O O O Y Y V V O O O O O O O O Y Y V V O O O O O O O O Y Y V V O O O O O O O O Y Y V V O O O O O O O O Y Y V V O O O O O O O O Y Y V V O O O O O O O O Y Y V V O O O O O O O O Y Y V V O O O O O O O O Y Y V V O O O O O O O O Y Y V V O O O O O O O O Y Y V V O O O O O O I Mg I I Mg I I Mg I I Mg I I Mg I I Mg I I Mg I I Mg I I Mg I I Mg I I Mg I I Mg I I Mg I I Mg I I Mg I I Mg I I Mg I I Mg I", "substrate_atoms": 144, "positions_from_the_learned_potential_A": [[-1.16, 3.55, 6.92], [-0.4, 0.0, 6.92], [-4.75, 7.1, 8.24], [-3.1, 3.55, 8.25], [-6.29, 3.55, 8.11], [-1.56, 7.1, 8.11], [-5.15, 2.25, 8.05], [-2.7, 1.3, 8.05], [-5.15, 4.85, 8.05], [-2.7, 5.8, 8.05], [-0.5, 7.1, 9.49], [-1.07, 3.55, 9.48], [-4.25, 7.1, 10.42], [-3.61, 3.55, 10.42], [-1.56, 3.55, 11.71], [-6.3, 7.1, 11.71], [-3.14, 7.1, 11.73], [-4.71, 3.55, 11.73], [-2.06, 5.8, 11.74], [-5.8, 4.86, 11.74], [-2.06, 1.31, 11.74], [-5.8, 2.24, 11.74], [-3.62, 3.55, 13.04], [-4.24, 0.0, 13.04], [-1.09, 3.55, 13.96], [-0.48, 0.0, 13.96], [-4.71, 0.0, 15.28], [-3.14, 3.55, 15.28], [-6.28, 3.55, 15.28], [-1.57, 0.0, 15.28], [-5.19, 2.24, 15.28], [-2.67, 1.31, 15.28], [-5.19, 4.87, 15.28], [-2.67, 5.79, 15.28], [-0.48, 0.0, 16.59], [-1.09, 3.55, 16.59], [-4.24, 0.0, 17.52], [-3.62, 3.55, 17.52], [-1.57, 3.55, 18.83], [-6.28, 0.0, 18.83], [-3.14, 0.0, 18.83], [-4.71, 3.55, 18.83], [-2.05, 5.79, 18.83], [-5.81, 4.87, 18.83], [-2.05, 1.31, 18.83], [-5.81, 2.24, 18.83], [-3.62, 3.55, 20.14], [-4.24, 0.0, 20.14], [-1.09, 3.55, 21.07], [-0.48, 0.0, 21.07], [-4.7, 0.0, 22.38], [-3.15, 3.55, 22.38], [-6.29, 3.55, 22.37], [-1.57, 7.1, 22.37], [-5.2, 2.24, 22.37], [-2.66, 1.31, 22.37], [-5.2, 4.86, 22.37], [-2.65, 5.79, 22.37], [-0.46, 7.1, 23.69], [-1.11, 3.56, 23.68], [-4.21, 7.09, 24.62], [-3.65, 3.54, 24.62], [-1.61, 3.54, 25.86], [-6.25, 7.09, 25.86], [-3.15, 7.09, 25.99], [-4.7, 3.54, 25.99], [-2.01, 5.79, 26.06], [-5.84, 4.84, 26.05], [-2.01, 1.29, 26.04], [-5.84, 2.24, 26.05], [-3.55, 3.52, 27.19], [-4.3, 7.08, 27.18], [-7.45, 3.55, 6.92], [-6.69, 0.0, 6.92], [-11.03, 7.1, 8.24], [-9.39, 3.55, 8.25], [-0.01, 3.55, 8.11], [-7.84, 7.1, 8.11], [-11.43, 2.25, 8.05], [-8.99, 1.3, 8.05], [-11.43, 4.85, 8.05], [-8.98, 5.8, 8.05], [-6.78, 7.1, 9.49], [-7.35, 3.55, 9.48], [-10.53, 7.1, 10.42], [-9.89, 3.55, 10.42], [-7.84, 3.55, 11.71], [-0.01, 7.1, 11.71], [-9.43, 7.1, 11.73], [-10.99, 3.55, 11.73], [-8.34, 5.8, 11.74], [-12.08, 4.86, 11.74], [-8.34, 1.31, 11.74], [-12.08, 2.24, 11.74], [-9.9, 3.55, 13.04], [-10.52, 0.0, 13.04], [-7.38, 3.55, 13.96], [-6.76, 0.0, 13.96], [-11.0, 0.0, 15.28], [-9.43, 3.55, 15.28], [0.0, 3.55, 15.28], [-7.85, 0.0, 15.28], [-11.47, 2.24, 15.28], [-8.95, 1.31, 15.28], [-11.47, 4.87, 15.28], [-8.95, 5.79, 15.28], [-6.76, 0.0, 16.59], [-7.38, 3.55, 16.59], [-10.52, 0.0, 17.52], [-9.9, 3.55, 17.52], [-7.85, 3.55, 18.83], [0.0, 0.0, 18.83], [-9.43, 0.0, 18.83], [-11.0, 3.55, 18.83], [-8.33, 5.79, 18.83], [-12.09, 4.87, 18.83], [-8.33, 1.31, 18.83], [-12.09, 2.24, 18.83], [-9.9, 3.55, 20.14], [-10.52, 0.0, 20.14], [-7.38, 3.55, 21.07], [-6.76, 0.0, 21.07], [-10.98, 0.0, 22.38], [-9.44, 3.55, 22.38], [-0.0, 3.55, 22.37], [-7.85, 0.0, 22.37], [-11.48, 2.25, 22.37], [-8.94, 1.31, 22.37], [-11.48, 4.86, 22.37], [-8.94, 5.8, 22.37], [-6.75, 7.1, 23.69], [-7.39, 3.56, 23.69], [-10.49, 0.0, 24.62], [-9.93, 3.56, 24.62], [-7.89, 3.56, 25.86], [-12.53, 0.01, 25.86], [-9.43, 0.01, 25.99], [-10.99, 3.56, 25.99], [-8.29, 5.81, 26.05], [-12.12, 4.86, 26.06], [-8.3, 1.31, 26.05], [-12.12, 2.26, 26.04], [-9.83, 3.58, 27.19], [-10.59, 0.03, 27.19], [-7.07, 0.55, 46.84], [-4.98, 6.47, 45.18], [-4.98, 1.74, 43.52], [-7.07, 0.58, 40.0], [-4.97, 6.5, 38.32], [-4.97, 1.76, 36.65], [-7.07, 0.57, 33.15], [-4.97, 6.53, 31.45], [-5.0, 1.8, 29.83], [-11.26, 0.55, 46.84], [-9.17, 6.47, 45.18], [-9.16, 1.74, 43.52], [-11.26, 0.58, 40.0], [-9.16, 6.5, 38.32], [-9.16, 1.76, 36.65], [-11.28, 0.6, 33.13], [-9.18, 6.53, 31.45], [-9.15, 1.77, 29.83], [-9.16, 4.11, 46.84], [-7.07, 2.92, 45.18], [-7.07, 5.29, 43.52], [-9.16, 4.13, 40.0], [-7.07, 2.94, 38.32], [-7.07, 5.31, 36.65], [-9.16, 4.16, 33.13], [-7.08, 2.95, 31.47], [-7.08, 5.34, 29.77], [-2.88, 0.55, 46.84], [-0.79, 6.47, 45.18], [-0.79, 1.74, 43.52], [-2.88, 0.58, 40.0], [-0.78, 6.5, 38.32], [-0.78, 1.76, 36.65], [-2.88, 0.62, 33.13], [-0.79, 6.5, 31.47], [-0.79, 1.78, 29.77], [-0.79, 4.11, 46.84], [-11.26, 2.92, 45.18], [-11.26, 5.29, 43.52], [-0.78, 4.13, 40.0], [-11.26, 2.94, 38.32], [-11.26, 5.31, 36.65], [-0.79, 4.12, 33.14], [-11.25, 2.97, 31.45], [-11.28, 5.32, 29.83], [-4.97, 4.11, 46.84], [-2.88, 2.92, 45.18], [-2.88, 5.29, 43.52], [-4.97, 4.13, 40.0], [-2.88, 2.94, 38.32], [-2.88, 5.31, 36.65], [-4.99, 4.17, 33.13], [-2.9, 2.99, 31.45], [-2.87, 5.35, 29.83]], "relaxed_positions_A": [[-1.16, 3.55, 6.92], [-0.4, 0.0, 6.92], [-4.75, 7.1, 8.24], [-3.1, 3.55, 8.25], [-6.29, 3.55, 8.11], [-1.56, 7.1, 8.11], [-5.15, 2.25, 8.05], [-2.7, 1.3, 8.05], [-5.15, 4.85, 8.05], [-2.7, 5.8, 8.05], [-0.5, 7.1, 9.49], [-1.07, 3.55, 9.48], [-4.25, 7.1, 10.42], [-3.61, 3.55, 10.42], [-1.56, 3.55, 11.71], [-6.3, 7.1, 11.71], [-3.14, 7.1, 11.73], [-4.71, 3.55, 11.73], [-2.06, 5.8, 11.74], [-5.8, 4.86, 11.74], [-2.06, 1.31, 11.74], [-5.8, 2.24, 11.74], [-3.62, 3.55, 13.04], [-4.24, 0.0, 13.04], [-1.09, 3.55, 13.96], [-0.48, 0.0, 13.96], [-4.71, 0.0, 15.28], [-3.14, 3.55, 15.28], [-6.28, 3.55, 15.28], [-1.57, 0.0, 15.28], [-5.19, 2.24, 15.28], [-2.67, 1.31, 15.28], [-5.19, 4.87, 15.28], [-2.67, 5.79, 15.28], [-0.48, 0.0, 16.59], [-1.09, 3.55, 16.59], [-4.24, 0.0, 17.52], [-3.62, 3.55, 17.52], [-1.57, 3.55, 18.83], [-6.28, 0.0, 18.83], [-3.14, 0.0, 18.83], [-4.71, 3.55, 18.83], [-2.05, 5.79, 18.83], [-5.81, 4.87, 18.83], [-2.05, 1.31, 18.83], [-5.81, 2.24, 18.83], [-3.62, 3.55, 20.14], [-4.24, 0.0, 20.14], [-1.09, 3.55, 21.07], [-0.48, 0.0, 21.07], [-4.7, -0.0, 22.39], [-3.15, 3.55, 22.39], [-6.29, 3.55, 22.37], [-1.57, 7.1, 22.37], [-5.2, 2.24, 22.37], [-2.65, 1.31, 22.37], [-5.2, 4.86, 22.37], [-2.65, 5.79, 22.37], [-0.47, 7.1, 23.69], [-1.1, 3.55, 23.69], [-4.21, 7.09, 24.61], [-3.64, 3.54, 24.61], [-1.6, 3.54, 25.87], [-6.25, 7.09, 25.87], [-3.15, 7.09, 25.98], [-4.7, 3.54, 25.98], [-2.01, 5.79, 26.04], [-5.84, 4.85, 26.03], [-2.02, 1.3, 26.03], [-5.84, 2.24, 26.04], [-3.55, 3.53, 27.18], [-4.3, 7.08, 27.18], [-7.45, 3.55, 6.92], [-6.69, 0.0, 6.92], [-11.03, 7.1, 8.24], [-9.39, 3.55, 8.25], [-0.01, 3.55, 8.11], [-7.84, 7.1, 8.11], [-11.43, 2.25, 8.05], [-8.99, 1.3, 8.05], [-11.43, 4.85, 8.05], [-8.98, 5.8, 8.05], [-6.78, 7.1, 9.49], [-7.35, 3.55, 9.48], [-10.53, 7.1, 10.42], [-9.89, 3.55, 10.42], [-7.84, 3.55, 11.71], [-0.01, 7.1, 11.71], [-9.43, 7.1, 11.73], [-10.99, 3.55, 11.73], [-8.34, 5.8, 11.74], [-12.08, 4.86, 11.74], [-8.34, 1.31, 11.74], [-12.08, 2.24, 11.74], [-9.9, 3.55, 13.04], [-10.52, 0.0, 13.04], [-7.38, 3.55, 13.96], [-6.76, 0.0, 13.96], [-11.0, 0.0, 15.28], [-9.43, 3.55, 15.28], [0.0, 3.55, 15.28], [-7.85, 0.0, 15.28], [-11.47, 2.24, 15.28], [-8.95, 1.31, 15.28], [-11.47, 4.87, 15.28], [-8.95, 5.79, 15.28], [-6.76, 0.0, 16.59], [-7.38, 3.55, 16.59], [-10.52, 0.0, 17.52], [-9.9, 3.55, 17.52], [-7.85, 3.55, 18.83], [0.0, 0.0, 18.83], [-9.43, 0.0, 18.83], [-11.0, 3.55, 18.83], [-8.33, 5.79, 18.83], [-12.09, 4.87, 18.83], [-8.33, 1.31, 18.83], [-12.09, 2.24, 18.83], [-9.9, 3.55, 20.14], [-10.52, 0.0, 20.14], [-7.38, 3.55, 21.07], [-6.76, 0.0, 21.07], [-10.99, 0.0, 22.39], [-9.44, 3.55, 22.39], [-0.0, 3.55, 22.37], [-7.85, 0.0, 22.37], [-11.48, 2.24, 22.37], [-8.94, 1.31, 22.37], [-11.49, 4.86, 22.37], [-8.94, 5.79, 22.37], [-6.75, 7.1, 23.69], [-7.39, 3.55, 23.69], [-10.49, 0.01, 24.61], [-9.93, 3.56, 24.61], [-7.88, 3.56, 25.87], [-12.54, 0.01, 25.87], [-9.44, 0.01, 25.98], [-10.98, 3.57, 25.98], [-8.3, 5.81, 26.03], [-12.12, 4.87, 26.04], [-8.3, 1.32, 26.04], [-12.12, 2.26, 26.03], [-9.84, 3.58, 27.18], [-10.58, 0.03, 27.18], [-7.08, 0.55, 46.87], [-4.98, 6.47, 45.21], [-4.98, 1.73, 43.55], [-7.07, 0.57, 40.03], [-4.98, 6.49, 38.36], [-4.98, 1.75, 36.69], [-7.08, 0.56, 33.15], [-4.98, 6.54, 31.45], [-5.01, 1.81, 29.82], [-11.27, 0.55, 46.87], [-9.17, 6.47, 45.21], [-9.17, 1.73, 43.55], [-11.26, 0.57, 40.03], [-9.17, 6.49, 38.36], [-9.17, 1.75, 36.69], [-11.28, 0.6, 33.13], [-9.18, 6.52, 31.45], [-9.15, 1.76, 29.82], [-9.17, 4.1, 46.87], [-7.08, 2.91, 45.21], [-7.08, 5.28, 43.55], [-9.17, 4.12, 40.03], [-7.07, 2.94, 38.36], [-7.07, 5.3, 36.69], [-9.16, 4.15, 33.13], [-7.08, 2.94, 31.48], [-7.08, 5.34, 29.72], [-2.89, 0.55, 46.87], [-0.8, 6.47, 45.21], [-0.79, 1.73, 43.55], [-2.89, 0.57, 40.03], [-0.79, 6.49, 38.36], [-0.79, 1.75, 36.69], [-2.88, 0.61, 33.13], [-0.79, 6.5, 31.48], [-0.79, 1.78, 29.72], [-0.79, 4.1, 46.87], [-11.27, 2.91, 45.21], [-11.27, 5.28, 43.55], [-0.79, 4.12, 40.03], [-11.26, 2.94, 38.36], [-11.26, 5.3, 36.69], [-0.79, 4.12, 33.15], [-11.26, 2.96, 31.45], [-11.29, 5.32, 29.82], [-4.98, 4.1, 46.87], [-2.89, 2.91, 45.21], [-2.89, 5.28, 43.55], [-4.98, 4.12, 40.03], [-2.89, 2.94, 38.36], [-2.89, 5.3, 36.69], [-4.99, 4.17, 33.13], [-2.89, 2.98, 31.45], [-2.87, 5.36, 29.82]], "largest_force_eV_per_A": 0.043}, "run_times": ["structure search with the learned potential PET-MAD and D3 (198 atoms): 280 s on 16 vCPUs (Intel Xeon).", "r²SCAN+rVV10 potentials and edges of a bulk crystal in our DFT code, 2 runs (3 to 12 atoms): 5 to 9 s each on 16 vCPUs (AMD EPYC).", "HSE06 band edges of a bulk crystal in our DFT code, 2 runs (3 to 12 atoms): 6 to 21 s each on 16 vCPUs (AMD EPYC, Intel Xeon).", "r²SCAN+rVV10 relaxation of a slab in our DFT code, 3 runs (54 to 198 atoms): 48 to 648 s each on 16 vCPUs (AMD EPYC).", "r²SCAN+rVV10 single point of a slab in our DFT code, 3 runs (54 to 198 atoms): 39 to 510 s each on 16 vCPUs (AMD EPYC, Intel Xeon)."]}